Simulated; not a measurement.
{"series": "Single impacts of F at 25 eV on Si(100)-(2×1), with one Cl on each dimer atom, along the normal", "what_changes": "the aim", "about": "These values are gathered from the members' own records, and the series may have further members that aren't given here. A pair of members is compared in the methods that have both. The methods disagree on it if two put it in opposite orders, each by more than any stated margin, and it's otherwise too close to tell if one is within that margin. Signs are counted likewise. A percentage is null where the mean size is within the margin. Agreement between methods doesn't show that they're right.", "quantities": [{"quantity": "the share of its energy that the projectile takes away, in %", "methods_and_checks": ["Each value is from one trajectory of a neutral atom into a slab at rest, by Born–Oppenheimer dynamics in VASP in the functional that is named. It hasn't been checked against measurements. The periodic cells are small, which can change what leaves and the damage. Such cells were tested against much larger ones with Ar, on a learned potential. Where either cell lost an atom off its top, both lost as many in about 70%. The counts of broken bonds differed by 28% of their mean. Bonds are judged by distance."], "members": [{"member": "a point 0.1 Å from the highest Si atom", "note": "In r²SCAN: The F stays, and once relaxed lies 1.4 Å above the host's top, bonded to 1 Si (1.61 Å). Knocked off the top: Cl. Once relaxed, atoms of the slab that have moved by over 1 Å: 2 Cl (the deepest began 1.9 Å above the host's top). The furthest move is 3.81 Å. Bonds between its remaining atoms that are broken: 1 Si–Si and 1 Si–Cl. New ones: 2 Si–Cl (2.20 to 2.28 Å).", "r²SCAN": 0.0}, {"member": "point 1 of an evenly scattered sequence", "note": "In r²SCAN: The F hasn't left by the end, when it's 1.1 Å beneath the host's top, with 0.0 eV of kinetic energy. Nothing leaves within 552 fs. The impact reaches the slab's back, so the slab wasn't relaxed. Its own record lists a doubt.", "r²SCAN": 0.0}]}, {"quantity": "the projectile's greatest depth beneath the host's highest atom, in Å", "methods_and_checks": ["Each value is from one trajectory of a neutral atom into a slab at rest, by Born–Oppenheimer dynamics in VASP in the functional that is named. It hasn't been checked against measurements."], "members": [{"member": "a point 0.1 Å from the highest Si atom", "r²SCAN": 0.59}, {"member": "point 1 of an evenly scattered sequence", "note": "Its own record lists a doubt.", "r²SCAN": 1.52}]}, {"quantity": "the greatest kinetic energy of any of the slab's atoms, in eV", "methods_and_checks": ["Each value is from one trajectory of a neutral atom into a slab at rest, by Born–Oppenheimer dynamics in VASP in the functional that is named. It hasn't been checked against measurements."], "members": [{"member": "a point 0.1 Å from the highest Si atom", "r²SCAN": 10.18}, {"member": "point 1 of an evenly scattered sequence", "note": "Its own record lists a doubt.", "r²SCAN": 22.56}]}, {"quantity": "the potential energy at the step with the greatest force on the projectile, in eV", "methods_and_checks": ["Single points in VASP on structures from one r²SCAN trajectory for each member, counted from the slab at rest and the projectile far away. All the methods share those structures, and what an impact leaves is partly chance, so their agreement doesn't make a jump between members a trend. No such energy has been checked against a measurement."], "members": [{"member": "a point 0.1 Å from the highest Si atom", "r²SCAN": 9.5, "r²SCAN+rVV10": 9.41, "PBEsol": 8.55, "RPBE": 9.72}, {"member": "point 1 of an evenly scattered sequence", "note": "Its own record lists a doubt.", "r²SCAN": 14.24, "r²SCAN+rVV10": 14.16, "PBEsol": 13.64, "RPBE": 15.04}], "agreement": {"margin": 0.2, "all methods": {"on_each_member's_sign": {"agree": 2, "disagree": 0}, "on_each_pair's_order": {"agree": 1, "disagree": 0}}, "r²SCAN+rVV10 against r²SCAN": {"on_each_member's_sign": {"agree": 2, "disagree": 0}, "on_each_pair's_order": {"agree": 1, "disagree": 0}, "mean_difference": -0.085, "mean_absolute_difference_as_percent_of_the_mean_size": 0.7, "mean_absolute_difference_in_changes_between_members_as_percent_of_their_mean_size": 0.2}, "PBEsol against r²SCAN": {"on_each_member's_sign": {"agree": 2, "disagree": 0}, "on_each_pair's_order": {"agree": 1, "disagree": 0}, "mean_difference": -0.775, "mean_absolute_difference_as_percent_of_the_mean_size": 6.5, "mean_absolute_difference_in_changes_between_members_as_percent_of_their_mean_size": 7.4}, "RPBE against r²SCAN": {"on_each_member's_sign": {"agree": 2, "disagree": 0}, "on_each_pair's_order": {"agree": 1, "disagree": 0}, "mean_difference": 0.51, "mean_absolute_difference_as_percent_of_the_mean_size": 4.3, "mean_absolute_difference_in_changes_between_members_as_percent_of_their_mean_size": 12.2}}}]}